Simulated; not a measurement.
{"formula": "Ba2AgF6", "space_group": "Cmce", "property": "magnetic ground state among collinear orders", "method": {"name": "r²SCAN", "program": "dft", "known_error": "On insulators without a U in our tests, it told rightly whether a magnet has a net moment or is an antiferromagnet in 124 of 135, missed measured ordered moments by 0.4 μB on average, and gave an order to 9 of 22 that really have none. Its competing phases and elements may have used one too. Put on one zero, their energies agreed within 0.13 meV per atom in nine of ten, but about one magnetic run in fifty ended in another state."}, "notes": ["The moments are spins alone, and a site's is that within a sphere whose radius is about 0.4 of its atom's shortest bond.", "A label such as F1 counts that element's sites, in the structure's order."], "caution": "Some of these results are doubtful; see the notes after them.", "structure": {"cell": {"a": 15.765, "b": 6.094, "c": 6.123}, "sites": [["Ag", "4a", 0, 0, 0], ["Ba", "8d", 0.344, 0, 0], ["F", "8d", 0.1311, 0, 0], ["F", "8e", 0.25, 0.2481, 0.25], ["F", "8f", 0, 0.1829, 0.6422]], "relaxed_in": "r²SCAN", "starting_structure": "a guess, made by putting other elements into another crystal's structure, and relaxing or resizing it with learned potentials"}, "values": {"magnetic_order": "ferromagnetic", "kind_of_order_is_decided_in_this_method": false, "net_moment_μB_per_formula_unit": 1.0, "magnetisation_T": 0.079, "site_moments_μB": {"Ag": 0.56, "F1": 0.11, "F3": 0.1}, "list_of_orders": [{"order": "parallel spins", "energy_meV_per_magnetic_atom": 0}, {"order": "spins opposed in none of the Ag–Ag pairs at 4.32 Å and all at 8.45 Å", "energy_meV_per_magnetic_atom": 0.0}, {"order": "spins opposed in 1/4 of the Ag–Ag pairs at 4.32 Å and 1/4 at 8.45 Å", "energy_meV_per_magnetic_atom": 3.0}, {"order": "spins opposed in half of the Ag–Ag pairs at 4.32 Å and half at 8.45 Å", "energy_meV_per_magnetic_atom": 5.5}, {"order": "spins opposed in all of the Ag–Ag pairs at 4.32 Å and all at 8.45 Å", "energy_meV_per_magnetic_atom": 14.2}]}, "ground_state": {"method": "r²SCAN", "program": "dft", "energy_above_hull_meV_per_atom": 14}, "notes_on_the_results": {"notes": ["By their coarse meshes of k-points, the list's energies can be several meV off.", "The magnetic order is undecided, since the lowest states are too close to rank with confidence. One of them has opposed spins and no net moment, and the values are for another. The pairs that F bridges at over 140° are Ag–F–Ag at 4.32 Å (141°).", "This is the lowest state found from ten collinear starts. The list's distances and energies, per Ag, are from rougher runs with fewer k-points, on the structure relaxed from parallel spins. With the full k-points, and relaxed only where that promised a gain, the best other state lies within 0.1 meV per Ag of it. The list leaves out further states, from +5.5 up.", "Without a U, the gap in r²SCAN of a compound with moments on an open d shell can be several times too narrow."]}}